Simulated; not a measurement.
{"material": "amorphous Al₇₀Ta₂₄Si₆ oxide", "family": "silicate, aluminate and oxynitride glasses", "design": {"Al": 70, "Mg": 0, "Sr": 0, "La": 0, "Y": 0, "Sc": 0, "Ta": 24, "Ti": 0, "nitrogen": 0}, "nominal_atomic_percent": {"Al": 25.27, "Ta": 8.66, "Si": 2.17, "O": 63.9}, "method": "One small cell of this glass, which a learned potential quenched from the melt. r²SCAN in the DFT code relaxed the atoms without spin, in a cell whose volume the potential had set, and HSE06 was run on the result. A gap lies between a cell's highest filled and lowest empty levels at Γ, so tail and defect states count. The formation energy is from the elements' crystals and O₂ and N₂ molecules, with no correction. The quench is many orders of magnitude faster than any real melt's, and the glass has no hydrogen or pores, so a deposited film may be denser or lighter. This composition may crystallise or unmix when it is really melted.", "check_against_measurements": "None of these values has been checked against measurements.", "atoms_in_the_cell": {"Al": 21, "O": 53, "Si": 2, "Ta": 7}, "shows_crystalline_order": false, "formation_energy_ev_per_atom": -3.066, "r2scan_gap_ev": 3.784, "hse06_gap_ev": 5.0, "relaxation": {"converged": true, "steps": 11, "energy_change_ev": -0.21, "largest_force_left_ev_per_angstrom": 0.05}, "structure_from_the_learned_potential": {"cubic_cell_side_angstrom": 10.161, "positions_angstrom": {"Al": [[2.901, 5.696, 2.22], [2.428, 6.212, 5.288], [3.531, 7.408, 7.694], [1.065, 8.993, 8.547], [5.716, 7.278, 6.089], [9.121, 4.634, 2.353], [7.876, 4.792, 6.899], [0.336, 7.744, 2.642], [7.212, 3.467, 4.386], [5.465, 7.511, 2.687], [5.291, 4.165, 6.7], [7.552, 1.925, 8.091], [0.612, 2.103, 3.046], [0.195, 3.518, 5.362], [8.545, 4.204, 9.89], [3.981, 3.545, 4.01], [0.343, 1.616, 8.476], [0.455, 0.053, 1.289], [1.14, 5.822, 0.139], [2.158, 3.724, 7.931], [7.93, 1.722, 1.989]], "O": [[4.234, 6.323, 8.958], [0.938, 2.768, 6.988], [8.93, 2.601, 9.036], [6.326, 5.667, 6.674], [0.471, 0.155, 9.683], [2.984, 2.543, 4.996], [1.884, 7.242, 6.898], [8.552, 3.622, 5.678], [0.127, 3.749, 3.431], [2.589, 4.6, 0.831], [9.505, 6.298, 2.924], [9.249, 8.368, 4.07], [4.663, 3.462, 9.914], [0.578, 1.72, 4.765], [5.039, 8.47, 7.496], [6.717, 3.345, 7.482], [0.731, 7.298, 9.257], [1.038, 5.118, 5.903], [3.103, 5.125, 3.884], [3.731, 1.024, 7.115], [2.665, 9.874, 4.775], [4.666, 6.122, 1.776], [9.67, 8.325, 7.525], [7.233, 8.306, 6.268], [1.169, 0.283, 7.362], [1.461, 9.255, 2.463], [7.408, 0.351, 1.014], [1.358, 5.109, 8.607], [1.837, 7.455, 4.107], [8.186, 3.368, 1.358], [7.674, 4.975, 3.561], [9.81, 5.027, 0.679], [1.885, 2.533, 9.271], [7.709, 8.551, 9.492], [3.997, 0.908, 10.06], [9.586, 1.144, 2.224], [2.91, 8.866, 8.678], [6.864, 7.994, 1.789], [4.031, 2.95, 2.36], [9.435, 8.733, 1.377], [1.756, 1.636, 1.75], [8.738, 0.74, 7.431], [1.607, 6.74, 1.636], [6.904, 5.12, 9.943], [7.239, 2.014, 3.53], [4.059, 8.485, 2.975], [5.501, 3.712, 4.959], [8.867, 6.226, 6.004], [4.022, 6.723, 6.007], [3.691, 4.05, 7.249], [6.381, 0.531, 8.263], [8.921, 5.177, 8.265], [6.24, 7.187, 4.273]], "Si": [[7.847, 8.958, 0.939], [2.612, 8.805, 3.565]], "Ta": [[3.164, 2.541, 0.708], [7.97, 9.186, 7.723], [0.228, 6.352, 7.49], [5.095, 5.243, 0.02], [4.444, 0.003, 8.44], [2.121, 1.132, 5.881], [8.235, 6.875, 4.333]]}}, "structure_relaxed_by_dft": {"cubic_cell_side_angstrom": 10.161, "positions_angstrom": {"Al": [[2.884, 5.696, 2.25], [2.434, 6.18, 5.301], [3.558, 7.443, 7.677], [1.083, 9.003, 8.559], [5.711, 7.286, 6.074], [9.067, 4.621, 2.352], [7.884, 4.801, 6.928], [0.288, 7.691, 2.683], [7.236, 3.437, 4.414], [5.404, 7.555, 2.7], [5.309, 4.154, 6.711], [7.582, 1.894, 8.021], [0.627, 2.135, 3.039], [0.162, 3.533, 5.364], [8.566, 4.171, 9.874], [4.054, 3.529, 4.002], [0.465, 1.636, 8.559], [0.313, 10.088, 1.302], [1.154, 5.785, 0.159], [2.202, 3.725, 7.938], [7.928, 1.71, 1.995]], "O": [[4.277, 6.359, 8.949], [1.011, 2.766, 6.958], [8.978, 2.539, 8.984], [6.333, 5.667, 6.669], [0.5, 0.14, 9.735], [3.061, 2.424, 4.895], [1.885, 7.235, 6.909], [8.545, 3.602, 5.729], [0.086, 3.753, 3.449], [2.569, 4.605, 0.866], [9.423, 6.283, 2.919], [9.245, 8.31, 4.057], [4.646, 3.582, 9.821], [0.559, 1.728, 4.764], [5.039, 8.511, 7.421], [6.731, 3.358, 7.527], [0.76, 7.288, 9.265], [1.038, 5.119, 5.895], [3.106, 5.085, 3.905], [3.7, 1.078, 7.155], [2.529, 9.83, 4.833], [4.626, 6.157, 1.8], [9.68, 8.328, 7.553], [7.273, 8.231, 6.218], [1.16, 0.307, 7.404], [1.393, 9.251, 2.487], [7.409, 0.345, 1.028], [1.371, 5.114, 8.601], [1.811, 7.415, 4.106], [8.149, 3.352, 1.328], [7.669, 4.953, 3.597], [9.824, 4.98, 0.685], [1.925, 2.559, 9.293], [7.665, 8.55, 9.453], [4.039, 0.97, 10.056], [9.632, 1.183, 2.164], [2.936, 8.893, 8.667], [6.748, 7.996, 1.711], [4.24, 3.063, 2.311], [9.348, 8.671, 1.378], [1.912, 1.825, 1.877], [8.632, 0.68, 7.245], [1.568, 6.726, 1.664], [6.923, 5.158, 9.954], [7.303, 1.992, 3.554], [4.002, 8.532, 3.018], [5.534, 3.679, 4.99], [8.899, 6.201, 6.022], [4.018, 6.731, 5.992], [3.68, 4.084, 7.17], [6.375, 0.532, 8.263], [8.957, 5.154, 8.279], [6.202, 7.208, 4.255]], "Si": [[7.766, 8.942, 0.897], [2.54, 8.791, 3.589]], "Ta": [[3.242, 2.583, 0.751], [7.951, 9.157, 7.672], [0.257, 6.355, 7.499], [5.124, 5.31, 0.047], [4.451, 0.048, 8.43], [2.075, 1.167, 5.864], [8.196, 6.853, 4.366]]}}, "run_times": ["a learned potential's quench at 7 K/ps in LAMMPS, 4 melts to a run, 4 runs (399 to 402 atoms): 3,178 to 3,744 s each on 4 vCPUs (AMD EPYC).", "a learned potential's quench of 6 small cells in LAMMPS (83 atoms): 284 s on 4 vCPUs (AMD EPYC).", "r²SCAN relaxation, 6 runs (78 to 83 atoms): 42 to 73 s each on 16 vCPUs (Intel Xeon).", "r²SCAN single point, 6 runs (78 to 83 atoms): 8 to 18 s each on 16 vCPUs (Intel Xeon).", "HSE06 single point, 6 runs (78 to 83 atoms): 12 to 40 s each on 16 vCPUs (AMD EPYC, Intel Xeon)."]}